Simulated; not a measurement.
{"formula": "CaAu2(SO4)4", "space_group": "C2/m", "property": "Bader charges", "method": {"name": "r²SCAN, with Bader's analysis of the density", "program": "our DFT code", "known_error": "In our tests on over 100 crystals, our DFT code's and VASP's mean charges of an element differed by 0.01 e in the median, and by about 0.3 e at most, in perchlorates, where our DFT code's match a calculation with all the electrons."}, "notes": ["Sites are numbered by element in the order of the structure's list, and are given only where an element's atoms differ by 0.05 e or more.", "A Bader charge is not an oxidation state: in a salt it's usually smaller, and in an alloy it also counts how the atoms share the space.", "Our own script averages the atoms' charges, and gives any maximum of the density on a bond between two like atoms of a non-metal or metalloid to those atoms.", "The values leave out spin–orbit coupling.", "The remaining notes are on the crystal's structure and ground state.", "In our tests on compounds of Rh, Ir, Pd, Pt or Au with oxygen or a halogen, the gap in r²SCAN was typically 30 to 50% narrower than HSE06's, which may itself be too wide."], "structure": {"cell": {"a": 9.098, "b": 8.933, "c": 8.687, "beta": 110.86}, "sites": [["Ca", "2a", 0, 0, 0], ["Au", "2c", 0, 0, 0.5], ["Au", "2d", 0, 0.5, 0.5], ["S", "8j", 0.1634, 0.2493, 0.7411], ["O", "8j", 0.0168, 0.3479, 0.674], ["O", "8j", 0.1378, 0.1576, 0.8654], ["O", "8j", 0.1691, 0.1527, 0.5972], ["O", "8j", 0.1956, 0.1615, 0.2105]], "relaxed_in": "r²SCAN", "starting_structure": "a guess, made by putting other elements into another crystal's structure, and relaxing or resizing it with learned potentials"}, "values": {"mean_charges_e": {"Ca": 1.76, "Au": 1.31, "S": 4.05, "O": -1.29}, "charges_of_unlike_sites_e": {"O1": -1.18, "O2": -1.4, "O3": -1.18, "O4": -1.39}, "mean_basin_volumes_Å3": {"Ca": 12.4, "Au": 19.3, "S": 3.6, "O": 15.0}}, "ground_state": {"method": "r²SCAN", "program": "our DFT code", "energy_above_hull_meV_per_atom": 0, "magnetic_order": "none"}, "notes_on_the_results": {"notes": ["The basins leave out 8% of the cell, where the density is under 0.001 electrons per bohr³."]}, "run_times": {"this_property": ["Our DFT code, r²SCAN single point with Bader charges (23 atoms, 147 k-points): 18 s on 16 vCPUs (AMD EPYC)."]}}